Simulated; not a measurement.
{"property": "how strain changes a point defect's energies", "host": "polar orthorhombic HfO2", "formula": "HfO2", "defect": "Sc on a site of Hf paired with Si on a site of Hf", "symbol": "Sc_Hf–Si_Hf", "method": "Plane-wave PAW DFT, in a supercell of 144 sites with one k-point away from Γ, Gaussian smearing of 0.01 eV and no symmetry, at 0 K and without vibrations, dispersion or spin–orbit coupling. Each charge starts from its own lowest site, structure and spin, which a search of many sites, rebonded shapes and random moves had found in r²SCAN and HSE06, without strain and with an older build. HSE06 relaxed the atoms to 0.005 eV/Å without strain, and to 0.01 at each strain of the series. DD-r²SCAN and r²SCAN each moved the atoms again, without strain. Each method has its own lattice and elastic constants, and its cutoff's middle is 510 eV in HSE06, 570 eV in DD-r²SCAN and 570 eV in r²SCAN. DD-r²SCAN is a dielectric-dependent global hybrid on r²SCAN, whose 21.2% of exact exchange is the inverse of r²SCAN's optical permittivity. Each relaxed cell was searched for lower electronic states, with an open shell's net spin held. A strained one starts from the unstrained structure and magnetic order, so another form may come lower under strain. Dipoles come from the stress less the perfect supercell's, averaged over the defect's own symmetry. Charged formation energies have Kumagai and Oba's correction, with r²SCAN's static permittivity and its slope in the strain. Their dipoles take the band edge's own slope, in place of the program's estimated offset.", "known_error": "Against measurements, and as a share of their mean size, HSE06 missed the volumes of 12 dopants in Si, Ge, GaAs and diamond by 20% on average, the pressure shifts of 16 levels in Si, Ge, GaAs and InP by 19%, and the traceless dipoles of 6 defects in Si and diamond by 26%, with every clear sign right. Most of those levels' shifts are largely the band's own. No other host was checked, and so no oxide or nitride.", "definitions": "Strain and stress are positive in tension. The conventional cell's a lies along x and its b in the plane of x and y, and tensors are listed as xx, yy, zz, yz, xz and xy. The elastic dipole is minus the formation energy's slope in the strain, with the atoms' chemical potentials fixed. The relaxation volume is that energy's slope in the pressure, where 1 Å³ is 6.24 meV/GPa. It's the crystal's change of volume at a fixed number of sites. An atom's listed neighbours are only its nearest, and may leave out bonds that are over about a tenth longer. A charged defect's values depend on where its electrons go, and have the Fermi level tied to the valence band's top unless they name the conduction band. Where a strain splits either edge, dipoles and slopes take its mean, while the series takes the highest valence state and the lowest conduction one. Under biaxial strain the crystal is a film on the named plane with a free face, and under uniaxial stress a bar along the named direction with free sides, both by linear elasticity. The values hold only for the printed form and its copies under the host's symmetry. Any form on an unlike site or along an unlike bond wasn't strained, though it can lie close in energy and have slopes of the other sign.", "notes": ["At the charge -3: In the search this pair lay above its separated parts at every Fermi level, so it isn't bound, and would last only while they can't move.", "By the search it can also take the charge 0, +1 and +2, at which it wasn't strained.", "All the methods share a supercell and k-point that needn't have the host's symmetry. Where an unpaired electron has nearly equal orbitals to choose from, that can pick one or turn the dipole."], "host_crystal": {"space_group": "Pca2_1", "a_b_c_Å": {"HSE06": [5.245, 5.034, 5.061], "DD-r²SCAN": [5.226, 5.017, 5.043], "r²SCAN": [5.246, 5.03, 5.059]}, "volume_per_atom_Å3": {"HSE06": 11.14, "DD-r²SCAN": 11.02, "r²SCAN": 11.12}, "bulk_modulus_GPa": {"HSE06": 222, "DD-r²SCAN": 235, "r²SCAN": 223}, "elastic_constants_in_HSE06_GPa": {"C11": 384, "C12": 146, "C13": 108, "C22": 425, "C23": 134, "C33": 416, "C44": 100, "C55": 93, "C66": 137}, "band_gap_eV": {"HSE06": 6.09, "DD-r²SCAN": 6.9, "r²SCAN": 4.94}, "gap_under_pressure_meV_per_GPa": {"HSE06": 8.8, "DD-r²SCAN": 11.3, "r²SCAN": 11.1}, "dipole_to_add_per_unit_charge_for_the_conduction_band_in_HSE06_eV": [-0.1, 2.9, 3.4, 0.0, 0.0, 0.0]}, "states": [{"charge": -1, "net_spin_μB": 0, "structure_in_HSE06": {"point_group_within_0.1_Å": "1", "in_words": "One Sc has 7 O at 2.11 to 2.30 Å, and lies on a site of Hf, which in the perfect crystal has 7 neighbours at a mean 2.15 Å. One Si has 4 O at 1.67 to 1.74 Å, and lies 0.58 Å from a site of Hf, which in the perfect crystal has 7 neighbours at a mean 2.15 Å. The host's other largest moves are O by 0.49 Å, O by 0.43 Å and O by 0.34 Å.", "nearest_atoms_Å": ["Si 1.30 -1.10 0.15", "Sc -1.30 1.10 -0.15", "O 2.18 0.02 -0.70", "O 0.82 -0.52 1.64", "O -0.14 -0.81 -0.72", "O 2.39 -2.31 0.76", "O -2.96 0.08 -0.96", "O -1.84 0.12 1.63", "O 0.12 2.11 1.07", "O -2.53 2.49 1.03", "O -2.36 2.51 -1.51", "O 0.30 2.08 -1.48", "O 0.12 -3.19 -1.60"]}, "Bader_charges_and_volumes_in_HSE06": "Sc +2.19 e and 8.4 Å³; Si +3.26 e and 3.3 Å³; the perfect host's Hf +2.78 e and 9.7 Å³; the perfect host's O -1.39 e and 11.9 Å³", "elastic_dipole_eV": {"HSE06": [-3.3, -2.4, -0.7, 8.9, -4.5, 6.7], "DD-r²SCAN": [-4.1, -2.9, -1.0, 9.0, -4.9, 7.0], "r²SCAN": [-3.7, -2.7, -1.0, 8.5, -4.6, 6.5]}, "relaxation_volume_Å3": {"HSE06": -1.5, "DD-r²SCAN": -1.8, "r²SCAN": -1.8}, "relaxation_volume_with_the_Fermi_level_at_the_conduction_band_Å3": {"HSE06": -2.9, "DD-r²SCAN": -3.6, "r²SCAN": -3.5}, "slopes_of_the_formation_energy": {"meV_per_%_of_biaxial_strain": {"(0 0 1)": {"HSE06": 53, "DD-r²SCAN": 64, "r²SCAN": 58}}, "meV_per_%_of_strain_under_uniaxial_stress": {"[1 0 0]": {"HSE06": 24, "DD-r²SCAN": 30, "r²SCAN": 27}}}}, {"charge": -2, "net_spin_μB": 1, "structure_in_HSE06": {"point_group_within_0.04_Å": "1", "in_words": "One Sc has 6 O at 2.13 to 2.17 Å and 1 O at 2.35 Å, and lies on a site of Hf, which in the perfect crystal has 7 neighbours at a mean 2.15 Å. One Si has 3 O at 1.67 to 1.69 Å, and lies 0.64 Å from a site of Hf, which in the perfect crystal has 7 neighbours at a mean 2.15 Å. The host's other largest moves are O by 0.31 Å. The largest moments, in μB, are 0.55 on Si.", "nearest_atoms_Å": ["Sc -1.22 1.07 -0.02", "Si 1.22 -1.06 0.02", "O 2.23 0.10 -0.65", "O -0.23 -0.68 -0.73", "O 0.92 -0.60 1.62", "O -2.92 0.03 -0.79", "O 0.24 2.04 1.20", "O -1.72 0.01 1.78", "O -2.25 2.44 -1.34", "O -2.41 2.42 1.21", "O 0.42 2.06 -1.36", "O 0.21 -3.23 -1.46"]}, "Bader_charges_and_volumes_in_HSE06": "Sc +2.18 e and 8.2 Å³; Si +2.51 e and 7.5 Å³", "elastic_dipole_eV": {"HSE06": [2.8, 10.4, 6.9, 0.7, -1.1, 0.5], "DD-r²SCAN": [3.4, 11.0, 7.4, 0.7, -1.1, 0.5], "r²SCAN": [2.9, 10.1, 6.9, 0.8, -1.0, 0.5]}, "relaxation_volume_Å3": {"HSE06": 4.6, "DD-r²SCAN": 4.8, "r²SCAN": 4.6}, "relaxation_volume_with_the_Fermi_level_at_the_conduction_band_Å3": {"HSE06": 1.8, "DD-r²SCAN": 1.2, "r²SCAN": 1.0}, "slopes_of_the_formation_energy": {"meV_per_%_of_biaxial_strain": {"(0 0 1)": {"HSE06": -92, "DD-r²SCAN": -100, "r²SCAN": -88}}, "meV_per_%_of_strain_under_uniaxial_stress": {"[1 0 0]": {"HSE06": 14, "DD-r²SCAN": 13, "r²SCAN": 14}}}}, {"charge": -3, "net_spin_μB": 0, "structure_in_HSE06": {"point_group_within_0.1_Å": "1", "in_words": "One Sc has 6 O at 2.06 to 2.21 Å and 1 O at 2.36 Å, and lies on a site of Hf, which in the perfect crystal has 7 neighbours at a mean 2.15 Å. One Si has 3 O at 1.75 to 1.84 Å, and lies 0.53 Å from a site of Hf, which in the perfect crystal has 7 neighbours at a mean 2.15 Å. The host's other largest moves are O by 0.47 Å and O by 0.41 Å.", "nearest_atoms_Å": ["Sc -1.25 1.10 0.04", "Si 1.25 -1.10 -0.04", "O 2.15 0.31 -0.58", "O -0.31 -0.57 -0.72", "O 0.84 -0.55 1.67", "O 0.19 2.11 1.26", "O -1.77 0.07 1.84", "O -2.99 0.10 -0.72", "O -2.30 2.49 -1.27", "O -2.45 2.48 1.28", "O 0.37 2.16 -1.31", "O 0.06 -3.27 -1.45", "O 3.24 -2.86 -1.42"]}, "Bader_charges_and_volumes_in_HSE06": "Sc +2.17 e and 8.2 Å³; Si +1.83 e and 11.0 Å³", "elastic_dipole_eV": {"HSE06": [9.9, 22.2, 12.4, -2.2, -1.1, -0.2], "DD-r²SCAN": [11.5, 23.5, 12.9, -2.6, -1.0, -0.3], "r²SCAN": [10.4, 21.5, 12.3, -2.3, -1.0, -0.2]}, "relaxation_volume_Å3": {"HSE06": 10.3, "DD-r²SCAN": 10.6, "r²SCAN": 10.3}, "relaxation_volume_with_the_Fermi_level_at_the_conduction_band_Å3": {"HSE06": 6.1, "DD-r²SCAN": 5.1, "r²SCAN": 5.0}, "slopes_of_the_formation_energy": {"meV_per_%_of_biaxial_strain": {"(0 0 1)": {"HSE06": -249, "DD-r²SCAN": -272, "r²SCAN": -246}}, "meV_per_%_of_strain_under_uniaxial_stress": {"[1 0 0]": {"HSE06": -14, "DD-r²SCAN": -21, "r²SCAN": -18}}}}], "levels": [{"transition": "(-1/-2)", "above_the_valence_band_eV": {"HSE06": 5.02, "DD-r²SCAN": 5.47, "r²SCAN": 4.17}, "growth_of_its_distance_from_the_valence_band_meV_per_GPa": {"HSE06": 38, "DD-r²SCAN": 41, "r²SCAN": 40}, "growth_of_its_distance_from_the_conduction_band_meV_per_GPa": {"HSE06": -30, "DD-r²SCAN": -30, "r²SCAN": -29}}, {"transition": "(-2/-3)", "above_the_valence_band_eV": {"HSE06": 5.27, "DD-r²SCAN": 5.95, "r²SCAN": 4.57}, "growth_of_its_distance_from_the_valence_band_meV_per_GPa": {"HSE06": 36, "DD-r²SCAN": 36, "r²SCAN": 36}, "growth_of_its_distance_from_the_conduction_band_meV_per_GPa": {"HSE06": -27, "DD-r²SCAN": -25, "r²SCAN": -24}}], "agreement_of_the_methods": "Each of the defect's volumes and slopes has 3 methods. Of the 16 that aren't close to zero, they agree on every sign, and their range is a median 11% of the largest size. They agree on the order of the charges' volumes.", "series_in_HSE06": {"hydrostatic_pressure": {"volume_change_%": [-1.5, 0.0, 1.5], "pressure_GPa": [3.48, 0.0, -3.15], "band_gap_eV": [6.121, 6.085, 6.062], "charge_-1": {"change_in_formation_energy_meV": [-74, 0, 17], "mean_distance_from_Sc_to_its_7_nearest_O_Å": [2.18, 2.198, 2.211], "mean_distance_from_Si_to_its_4_nearest_O_Å": [1.735, 1.695, 1.69]}, "charge_-2": {"change_in_formation_energy_meV": [90, 0, -97], "mean_distance_from_Sc_to_its_7_nearest_O_Å": [2.162, 2.174, 2.188], "mean_distance_from_Si_to_its_3_nearest_O_Å": [1.684, 1.682, 1.68]}, "charge_-3": {"change_in_formation_energy_meV": [212, 0, -206], "mean_distance_from_Sc_to_its_6_nearest_O_Å": [2.139, 2.146, 2.152], "mean_distance_from_Si_to_its_3_nearest_O_Å": [1.789, 1.793, 1.796]}, "(-1/-2)_above_the_valence_band_eV": [5.183, 5.019, 4.904], "(-2/-3)_above_the_valence_band_eV": [5.386, 5.265, 5.156]}, "biaxial_strain_on_(0 0 1)": {"strain_%": [-2.0, -1.0, 0.0, 1.0, 2.0], "stress_GPa": [-10.51, -5.04, 0.0, 4.52, 8.34], "volume_change_per_unit_strain": 1.42, "band_gap_eV": [6.093, 6.098, 6.085, 6.081, 6.102], "rise_of_the_valence_top_beyond_its_mean_slope_meV": [17, -2, 0, -3, -18], "charge_-1": {"change_in_formation_energy_meV": [-339, -122, 0, 17, -37], "mean_distance_from_Sc_to_its_7_nearest_O_Å": [2.169, 2.181, 2.198, 2.212, 2.226], "mean_distance_from_Si_to_its_4_nearest_O_Å": [1.735, 1.736, 1.695, 1.688, 1.682]}, "charge_-2": {"change_in_formation_energy_meV": [62, 74, 0, -106, -230], "mean_distance_from_Sc_to_its_7_nearest_O_Å": [2.152, 2.163, 2.174, 2.187, 2.201], "mean_distance_from_Si_to_its_3_nearest_O_Å": [1.689, 1.685, 1.682, 1.679, 1.675]}, "charge_-3": {"change_in_formation_energy_meV": [349, 230, 0, -259, -528], "mean_distance_from_Sc_to_its_6_nearest_O_Å": [2.134, 2.14, 2.146, 2.15, 2.151], "mean_distance_from_Si_to_its_3_nearest_O_Å": [1.797, 1.795, 1.793, 1.79, 1.785]}, "(-1/-2)_above_the_valence_band_eV": [5.419, 5.215, 5.019, 4.896, 4.826], "(-2/-3)_above_the_valence_band_eV": [5.552, 5.421, 5.265, 5.113, 4.967]}, "uniaxial_stress_along_[1 0 0]": {"strain_%": [-1.0, 0.0, 1.0], "stress_GPa": [-3.36, 0.0, 3.11], "volume_change_per_unit_strain": 0.54, "band_gap_eV": [6.071, 6.085, 6.102], "charge_-1": {"change_in_formation_energy_meV": [-37, 0, 12], "mean_distance_from_Sc_to_its_7_nearest_O_Å": [2.194, 2.198, 2.202], "mean_distance_from_Si_to_its_4_nearest_O_Å": [1.697, 1.695, 1.692]}, "charge_-2": {"change_in_formation_energy_meV": [-19, 0, 10], "mean_distance_from_Sc_to_its_7_nearest_O_Å": [2.169, 2.174, 2.18], "mean_distance_from_Si_to_its_3_nearest_O_Å": [1.681, 1.682, 1.682]}, "charge_-3": {"change_in_formation_energy_meV": [6, 0, -26], "mean_distance_from_Sc_to_its_6_nearest_O_Å": [2.145, 2.146, 2.146], "mean_distance_from_Si_to_its_3_nearest_O_Å": [1.793, 1.793, 1.791]}, "(-1/-2)_above_the_valence_band_eV": [5.037, 5.019, 5.016], "(-2/-3)_above_the_valence_band_eV": [5.29, 5.265, 5.229]}}, "run_times": ["HSE06 relaxation and search for lower states of the perfect supercell, in the DFT code (144 atoms): 43 s on one H200.", "HSE06 relaxation and search for lower states, in the DFT code, 3 runs (144 atoms): 40 to 48 s each on one H100.", "HSE06 relaxations and searches for lower states under strain of the perfect supercell, in the DFT code, 3 runs (144 atoms): 71 to 142 s each on one H200.", "HSE06 relaxations and searches for lower states under strain, in the DFT code, 3 runs (144 atoms): 292 to 381 s each on one H100.", "DD-r²SCAN relaxation and search for lower states of the perfect supercell, in the DFT code (144 atoms): 57 s on one H100.", "DD-r²SCAN relaxation and search for lower states, in the DFT code, 3 runs (144 atoms): 54 to 59 s each on one H100.", "r²SCAN relaxation and search for lower states of the perfect supercell, in the DFT code (144 atoms): 171 s on 16 vCPUs (AMD EPYC).", "r²SCAN relaxation and search for lower states, in the DFT code, 3 runs (144 atoms): 256 to 477 s each on 16 vCPUs (AMD EPYC 9755, Intel Xeon 6975P-C)."]}